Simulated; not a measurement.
{"series": "The antiphase boundary on (1 1 0) in zinc-blende ZnS, by free carriers", "what_changes": "the free carriers", "about": "These values are gathered from the members' own records, and the series may have further members that aren't given here. A pair of members is compared in the methods that have both. The methods disagree on it if two put it in opposite orders, each by more than any stated margin, and it's otherwise too close to tell if one is within that margin. Signs are counted likewise. A percentage is null where the mean size is within the margin. Agreement between methods doesn't show that they're right.", "quantities": [{"quantity": "the fault's energy, in mJ/m²", "methods_and_checks": [{"for": ["10×10²⁰ free electrons per cm³", "2×10²⁰ free electrons per cm³", "2×10²⁰ free holes per cm³", "10×10²⁰ free holes per cm³"], "about": "r²SCAN relaxed a member in the DFT code, with plane waves and PAW, and any other functional is a single point on that structure, scaled to its own volume but for HSE06 and TASK. The carriers have a uniform background of opposite charge in place of dopants, in the neutral crystal's lattice. The smearing weakens their binding, and a deep level can draw only on the carriers of this short cell. Boundaries of this sort haven't been checked against measurements. The effect of strain or of carriers hasn't been checked against measurements."}, {"for": ["none"], "about": "r²SCAN relaxed a member in the DFT code, with plane waves and PAW, and any other functional is a single point on that structure, scaled to its own volume but for HSE06 and TASK. Boundaries of this sort haven't been checked against measurements."}], "members": [{"member": "10×10²⁰ free electrons per cm³", "note": "In HSE06 the DFT code warned of excitonic_instability. That is a numerical caution on a cell with little or no gap, and not a finding. The bonds between anions have opened, so this isn't the neutral boundary's form, and most of its lower energy comes from that change of form.", "r2SCAN": 940.0, "HSE06": 939.0, "PBEsol": 951.0, "LDA": 1015.0}, {"member": "2×10²⁰ free electrons per cm³", "note": "In HSE06 the DFT code warned of excitonic_instability. That is a numerical caution on a cell with little or no gap, and not a finding. This boundary is only metastable. ", "r2SCAN": 2472.0, "HSE06": 2521.0, "PBEsol": 2267.0, "LDA": 2325.0}, {"member": "none", "note": "This boundary is only metastable. ", "r2SCAN": 2539.0, "HSE06": 2567.0, "PBEsol": 2320.0, "LDA": 2390.0}, {"member": "2×10²⁰ free holes per cm³", "note": "In HSE06 the DFT code warned of excitonic_instability. That is a numerical caution on a cell with little or no gap, and not a finding. This boundary is only metastable. ", "r2SCAN": 2439.0, "HSE06": 2436.0, "PBEsol": 2231.0, "LDA": 2304.0}, {"member": "10×10²⁰ free holes per cm³", "note": "In HSE06 the DFT code warned of excitonic_instability. That is a numerical caution on a cell with little or no gap, and not a finding. This boundary is only metastable. ", "r2SCAN": 2121.0, "HSE06": 1983.0, "PBEsol": 1983.0, "LDA": 2077.0}], "agreement": {"margin": 2.0, "all methods": {"on_each_member's_sign": {"agree": 5, "disagree": 0}, "on_each_pair's_order": {"agree": 10, "disagree": 0}}, "HSE06 against r2SCAN": {"on_each_member's_sign": {"agree": 5, "disagree": 0}, "on_each_pair's_order": {"agree": 10, "disagree": 0}, "mean_difference": -13.0, "mean_absolute_difference_as_percent_of_the_mean_size": 2.1, "mean_absolute_difference_in_changes_between_members_as_percent_of_their_mean_size": 11.4}, "PBEsol against r2SCAN": {"on_each_member's_sign": {"agree": 5, "disagree": 0}, "on_each_pair's_order": {"agree": 10, "disagree": 0}, "mean_difference": -152.0, "mean_absolute_difference_as_percent_of_the_mean_size": 7.4, "mean_absolute_difference_in_changes_between_members_as_percent_of_their_mean_size": 14.9}, "LDA against r2SCAN": {"on_each_member's_sign": {"agree": 5, "disagree": 0}, "on_each_pair's_order": {"agree": 10, "disagree": 0}, "mean_difference": -80.0, "mean_absolute_difference_as_percent_of_the_mean_size": 5.2, "mean_absolute_difference_in_changes_between_members_as_percent_of_their_mean_size": 15.5}}}]}